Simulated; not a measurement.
{"material": "P6₃/mmc MoTe₂(0001) on P4/nmm AcOBr(001)", "family": "junctions of semiconductors and insulators", "design": {"substrate": "AcOBr", "film": "MoTe2", "fit": 1}, "method": "One abrupt interface between two stoichiometric slabs in vacuum, at 0 K, with the film strained to the substrate. Indices are on the axes of each space group's standard setting. Each crystal was relaxed beforehand in r²SCAN+rVV10 in VASP. The learned potential PET-MAD ranked its faces and endings, and with D3 chose the arrangement, and but for magnetic metals and some other magnets set the film's thinning and inner displacements and each slab's far face, which DFT holds as they are. r²SCAN+rVV10 in our DFT code (PAW, 480 eV, dipole correction) relaxed up to 6 Å on each side of the interface, and the same atoms of each slab alone, for up to three pairs of endings. The values are those of the pair with the highest work of separation less the cost of its two cuts, which is the potential's less what the bare slabs gain in DFT. Band edges are those of the unstrained bulk crystals in HSE06, plus any spin–orbit shift from r²SCAN in VASP, lined up by the atoms' potentials in each slab's middle, and followed to the interface along any field there.", "check_against_measurements": {"summary": "The valence offsets were compared with published measurements on 103 pairs, whatever face was measured, and the conduction offsets on 40, many of them derived from measured gaps. They were 0.91 and 0.93 eV off (root mean square). Half of the valence offsets were within 0.38 eV, but 19 missed by over 1 eV, and the worst by 3.9 eV. Sorted afterwards, those with a face that is said to be made neutral by a partly filled plane, or with a warning of a field, did no better than predicting no change, and those with a gap of over 6 eV were about 1.2 eV off. The work and the dipole are unchecked. About a fifth of the library was added after this comparison: most of its magnets, ordered alloys and semimetals, every crystal of over 24 atoms, and those with Pr, Nd or a noble gas.", "properties": {"valence offset": {"bar": "missed, with a mean error in a change of 0.92 eV, against a bar of 0.35 and 1.76 for predicting no change", "least_change_taken_as_resolved": "0.95 eV"}, "conduction offset": {"bar": "missed, with a mean error in a change of 0.70 eV, against a bar of 0.35 and 1.42 for predicting no change", "least_change_taken_as_resolved": "0.95 eV"}}}, "warnings": ["Nothing tests how far the two crystals would react in time, or whether this interface could be grown. Other faces, endings or oxygen contents can give very different values."], "substrate": {"formula": "AcOBr", "space_group": "P4/nmm", "lattice_lengths_A": [4.295, 4.295, 7.497], "face": "(001)", "cells_in_the_ending": 1, "outer_planes_before_relaxing": "Br, Ac at 1.5 Å, O₂ at 2.7 Å", "on_the_relaxed_bare_face": "each element's outermost atom lies at a depth of 0.0 Å for Br, 1.6 Å for Ac and 2.8 Å for O", "hse06_gap_eV": 5.18, "r2scan_rvv10_gap_without_spin_orbit_coupling_eV": 4.58, "spin_orbit_coupling_included": true, "bare_ionisation_energy_eV": 7.46, "bare_electron_affinity_eV": 2.28}, "film": {"formula": "MoTe2", "space_group": "P6_3/mmc", "lattice_lengths_A": [3.546, 3.546, 14.239], "face": "(0001)", "cells_in_the_ending": 1, "outer_planes_before_relaxing": "Te, Mo at 1.8 Å", "on_the_relaxed_bare_face": "each element's outermost atom lies at a depth of 0.0 Å for Te and 1.8 Å for Mo", "note": "The lattice lengths are the unstrained crystal's, and the bare levels the strained film's.", "hse06_gap_eV": 1.21, "r2scan_rvv10_gap_without_spin_orbit_coupling_eV": 0.9, "spin_orbit_coupling_included": true, "bare_ionisation_energy_eV": 5.16, "bare_electron_affinity_eV": 3.95}, "fit": "5 cells of MoTe₂(0001) on 3 of AcOBr(001), with [1-100] along [110], in 55.3 Å² and 114 atoms; the film is strained by +2.8% and −1.1% in the plane and −0.5% along its normal", "values": {"valence_offset_eV": 2.39, "conduction_offset_eV": -1.59, "work_of_separation_J_per_m2": 0.24, "shortest_distance_across_A": 3.86, "interface_dipole_eV": 0.08, "alignment": "straddling (type I), with the lower conduction edge in MoTe₂ and the higher valence edge in MoTe₂"}, "standard_errors": {}, "definitions": {"valence_offset_eV": "The film's valence edge less the substrate's.", "conduction_offset_eV": "The film's conduction edge less the substrate's.", "work_of_separation_J_per_m2": "The energy to part the interface into two relaxed slabs, with the film still strained.", "shortest_distance_across_A": "The shortest distance between an atom of the substrate and one of the film.", "interface_dipole_eV": "How far joining raises the film's levels against the substrate's, from where a common vacuum level puts them."}, "search": ["the learned potential PET-MAD, with D3's dispersion, relaxed 32 placings, and has a work of separation of 0.35 J/m² for this one", "AcOBr ends, before relaxing and in one cell of its face, in Br, Ac at 1.5 Å, O₂ at 2.7 Å", "MoTe₂ ends, before relaxing and in one cell of its face, in Te, Mo at 1.8 Å"], "other_endings": [], "bonding": "shortest distance across 3.86 Å (Te–Br, the film's atom first); contacts within 1.17 times their covalent radii and 0.7 Å of both atoms' shortest: none", "structure": {"cell_A": [[4.295, 4.295, 0.0], [-8.589, 4.295, 0.0], [0.0, 0.0, 61.44]], "symbols": "Br Ac O O Ac Br Br Ac O O Ac Br Br Ac O O Ac Br Br Ac O O Ac Br Br Ac O O Ac Br Br Ac O O Ac Br Br Ac O O Ac Br Br Ac O O Ac Br Br Ac O O Ac Br Te Mo Te Te Mo Te Te Mo Te Te Mo Te Te Mo Te Te Mo Te Te Mo Te Te Mo Te Te Mo Te Te Mo Te Te Mo Te Te Mo Te Te Mo Te Te Mo Te Te Mo Te Te Mo Te Te Mo Te Te Mo Te Te Mo Te Te Mo Te", "substrate_atoms": 54, "positions_from_the_learned_potential_A": [[-2.15, 4.3, 6.58], [-4.29, 6.45, 8.14], [-4.29, 4.3, 9.37], [-2.14, 6.45, 9.37], [-2.14, 4.3, 10.61], [-4.29, 6.44, 12.07], [-2.15, 4.29, 14.09], [-4.29, 6.44, 15.58], [-4.29, 4.29, 16.83], [-2.15, 6.44, 16.83], [-2.15, 4.29, 18.08], [-4.29, 6.44, 19.57], [-2.15, 4.29, 21.59], [-4.29, 6.45, 23.08], [-4.28, 4.3, 24.3], [-2.14, 6.45, 24.29], [-2.15, 4.3, 25.56], [-4.26, 6.48, 26.95], [-6.45, 4.3, 6.58], [0.0, 2.15, 8.14], [-8.58, 4.3, 9.37], [-6.44, 6.45, 9.37], [-6.44, 4.3, 10.61], [-0.0, 2.15, 12.07], [-6.44, 4.29, 14.09], [-0.0, 2.15, 15.58], [0.0, 0.0, 16.83], [2.15, 2.15, 16.83], [-6.44, 4.29, 18.08], [-0.0, 2.15, 19.57], [-6.44, 4.29, 21.59], [0.0, 2.15, 23.09], [-8.58, 4.3, 24.29], [-6.43, 6.45, 24.3], [-6.43, 4.31, 25.55], [-0.0, 2.13, 26.95], [2.14, 4.3, 6.58], [-4.29, 2.15, 8.14], [0.01, 4.3, 9.37], [-2.14, 2.15, 9.37], [2.15, 4.3, 10.61], [-4.29, 2.15, 12.07], [2.15, 4.29, 14.09], [-4.29, 2.15, 15.58], [-0.0, 4.29, 16.83], [-2.15, 2.15, 16.83], [2.15, 4.29, 18.08], [-4.29, 2.15, 19.57], [2.15, 4.29, 21.59], [-4.29, 2.15, 23.09], [0.01, 4.3, 24.3], [-2.14, 2.15, 24.3], [2.15, 4.3, 25.56], [-0.02, 6.43, 26.95], [1.15, 1.65, 54.86], [-5.44, 5.36, 53.07], [1.15, 1.65, 51.29], [-5.47, 5.33, 47.83], [1.12, 1.62, 46.05], [-5.47, 5.33, 44.26], [1.13, 1.63, 40.75], [-5.46, 5.34, 38.96], [1.13, 1.63, 37.18], [-5.51, 5.28, 33.69], [1.08, 1.57, 31.91], [-5.53, 5.26, 30.12], [-1.42, 4.23, 54.86], [0.57, 3.64, 53.07], [-1.42, 4.23, 51.29], [0.54, 3.61, 47.83], [-1.45, 4.2, 46.05], [0.54, 3.61, 44.26], [-1.45, 4.2, 40.75], [0.55, 3.62, 38.96], [-1.45, 4.2, 37.18], [0.51, 3.56, 33.71], [-1.48, 4.16, 31.94], [0.52, 3.59, 30.16], [2.01, 5.08, 54.86], [-0.29, 0.21, 53.07], [2.01, 5.09, 51.29], [-0.32, 0.18, 47.83], [1.98, 5.06, 46.05], [-0.32, 0.18, 44.26], [1.99, 5.06, 40.75], [-0.31, 0.18, 38.96], [1.99, 5.06, 37.18], [3.95, 4.42, 33.7], [1.95, 5.02, 31.94], [3.92, 4.42, 30.14], [-4.0, 6.8, 54.86], [-2.01, 6.22, 53.07], [-4.0, 6.8, 51.29], [-2.03, 6.19, 47.83], [-4.03, 6.78, 46.05], [-2.04, 6.19, 44.26], [-4.02, 6.78, 40.75], [-2.03, 6.2, 38.96], [-4.02, 6.78, 37.18], [-2.08, 6.15, 33.7], [-4.08, 6.72, 31.9], [-2.07, 6.13, 30.14], [-4.86, 3.37, 54.86], [-2.87, 2.78, 53.07], [-4.86, 3.37, 51.29], [-2.89, 2.75, 47.83], [-4.89, 3.34, 46.05], [-2.89, 2.75, 44.26], [-4.88, 3.34, 40.75], [-2.89, 2.76, 38.96], [-4.88, 3.34, 37.18], [-2.94, 2.72, 33.71], [-4.93, 3.29, 31.91], [-2.91, 2.72, 30.16]], "relaxed_positions_A": [[-2.15, 4.3, 6.58], [-4.29, 6.45, 8.14], [-4.29, 4.3, 9.37], [-2.14, 6.45, 9.37], [-2.14, 4.3, 10.61], [-4.29, 6.44, 12.07], [-2.15, 4.29, 14.09], [-4.29, 6.44, 15.58], [-4.29, 4.29, 16.83], [-2.15, 6.44, 16.83], [-2.15, 4.29, 18.08], [-4.29, 6.44, 19.57], [-2.15, 4.29, 21.59], [-4.3, 6.44, 23.07], [-4.3, 4.29, 24.32], [-2.15, 6.44, 24.31], [-2.15, 4.29, 25.55], [-4.28, 6.46, 27.1], [-6.45, 4.3, 6.58], [0.0, 2.15, 8.14], [-8.58, 4.3, 9.37], [-6.44, 6.45, 9.37], [-6.44, 4.3, 10.61], [0.0, 2.15, 12.07], [-6.44, 4.29, 14.09], [0.0, 2.15, 15.58], [0.0, 0.0, 16.83], [2.15, 2.15, 16.83], [-6.44, 4.29, 18.08], [0.0, 2.15, 19.57], [-6.44, 4.29, 21.59], [-0.0, 2.14, 23.07], [-8.59, 4.29, 24.31], [-6.44, 6.44, 24.32], [-6.44, 4.29, 25.56], [-0.01, 2.13, 27.1], [2.14, 4.3, 6.58], [-4.29, 2.15, 8.14], [0.01, 4.3, 9.37], [-2.14, 2.15, 9.37], [2.15, 4.3, 10.61], [-4.29, 2.15, 12.07], [2.15, 4.29, 14.09], [-4.29, 2.15, 15.58], [0.0, 4.29, 16.83], [-2.15, 2.15, 16.83], [2.15, 4.29, 18.08], [-4.29, 2.15, 19.57], [2.15, 4.29, 21.59], [-4.3, 2.15, 23.07], [-0.0, 4.29, 24.31], [-2.15, 2.14, 24.31], [2.15, 4.29, 25.55], [-0.02, 6.43, 27.1], [1.17, 1.66, 55.29], [-5.42, 5.38, 53.51], [1.17, 1.66, 51.72], [-5.45, 5.34, 48.26], [1.14, 1.64, 46.48], [-5.45, 5.35, 44.69], [1.15, 1.64, 41.18], [-5.45, 5.35, 39.39], [1.15, 1.64, 37.61], [-5.46, 5.34, 34.16], [1.14, 1.63, 32.38], [-5.47, 5.33, 30.6], [-1.4, 4.24, 55.29], [0.59, 3.66, 53.51], [-1.4, 4.24, 51.72], [0.56, 3.63, 48.26], [-1.44, 4.21, 46.48], [0.56, 3.63, 44.69], [-1.43, 4.22, 41.18], [0.57, 3.63, 39.39], [-1.43, 4.22, 37.61], [0.56, 3.62, 34.17], [-1.43, 4.22, 32.4], [0.56, 3.64, 30.61], [2.03, 5.1, 55.29], [-0.27, 0.22, 53.51], [2.03, 5.1, 51.72], [-0.3, 0.19, 48.26], [2.0, 5.07, 46.48], [-0.3, 0.19, 44.69], [2.01, 5.08, 41.18], [-0.29, 0.2, 39.39], [2.01, 5.08, 37.61], [4.0, 4.48, 34.17], [2.01, 5.07, 32.4], [3.99, 4.48, 30.6], [-3.98, 6.82, 55.29], [-1.99, 6.23, 53.51], [-3.98, 6.82, 51.72], [-2.02, 6.2, 48.26], [-4.01, 6.79, 46.48], [-2.02, 6.2, 44.69], [-4.0, 6.79, 41.18], [-2.01, 6.21, 39.39], [-4.0, 6.79, 37.61], [-2.03, 6.2, 34.17], [-4.01, 6.78, 32.38], [-2.02, 6.19, 30.6], [-4.84, 3.38, 55.29], [-2.85, 2.8, 53.51], [-4.84, 3.38, 51.72], [-2.87, 2.77, 48.26], [-4.87, 3.35, 46.48], [-2.88, 2.77, 44.69], [-4.86, 3.36, 41.18], [-2.87, 2.77, 39.39], [-4.86, 3.36, 37.61], [-2.88, 2.77, 34.17], [-4.87, 3.34, 32.38], [-2.86, 2.77, 30.61]], "largest_force_eV_per_A": 0.038}, "run_times": ["structure search with the learned potential PET-MAD and D3 (114 atoms): 181 s on 16 vCPUs (AMD EPYC).", "r²SCAN+rVV10 potentials and edges of a bulk crystal in our DFT code (6 atoms): 6 s on 16 vCPUs (AMD EPYC).", "HSE06 band edges of a bulk crystal in our DFT code (6 atoms): 75 s on 16 vCPUs (AMD EPYC).", "r²SCAN+rVV10 potentials and edges of a bulk crystal in our DFT code (6 atoms): 4 s on 16 vCPUs (AMD EPYC).", "HSE06 band edges of a bulk crystal in our DFT code (6 atoms): 31 s on 16 vCPUs (Intel Xeon).", "r²SCAN+rVV10 relaxation of a slab in our DFT code, 4 runs (54 to 114 atoms): 167 to 4,165 s each on 16 vCPUs (Intel Xeon).", "r²SCAN+rVV10 single point of a slab in our DFT code, 2 runs (54 to 114 atoms): 78 to 962 s each on 16 vCPUs (Intel Xeon).", "r²SCAN+rVV10 relaxation of a slab in our DFT code (60 atoms): 42 s on 16 vCPUs (Intel Xeon).", "r²SCAN+rVV10 single point of a slab in our DFT code (60 atoms): 50 s on 16 vCPUs (Intel Xeon)."]}